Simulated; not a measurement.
{"material": "Pmc2₁ ScAlN₂(010) [wurtzite (10-10)] on F-43m InP(110)", "family": "junctions of semiconductors and insulators", "design": {"substrate": "InP", "film": "ScAlN2", "fit": 1}, "method": "One abrupt interface between two stoichiometric slabs in vacuum, at 0 K, with the film strained to the substrate. Indices are on the axes of each space group's standard setting. Each crystal was relaxed beforehand in r²SCAN+rVV10 in VASP. The learned potential PET-MAD ranked its faces and endings, and with D3 chose the arrangement, and but for magnetic metals and some other magnets set the film's thinning and inner displacements and each slab's far face, which DFT holds as they are. r²SCAN+rVV10 in our DFT code (PAW, 480 eV, dipole correction) relaxed up to 6 Å on each side of the interface, and the same atoms of each slab alone, for up to three pairs of endings. The values are those of the pair with the highest work of separation less the cost of its two cuts, which is the potential's less what the bare slabs gain in DFT. Band edges are those of the unstrained bulk crystals in HSE06, plus any spin–orbit shift from r²SCAN in VASP, lined up by the atoms' potentials in each slab's middle, and followed to the interface along any field there.", "check_against_measurements": {"summary": "The valence offsets were compared with published measurements on 103 pairs, whatever face was measured, and the conduction offsets on 40, many of them derived from measured gaps. They were 0.91 and 0.93 eV off (root mean square). Half of the valence offsets were within 0.38 eV, but 19 missed by over 1 eV, and the worst by 3.9 eV. Sorted afterwards, those with a face that is said to be made neutral by a partly filled plane, or with a warning of a field, did no better than predicting no change, and those with a gap of over 6 eV were about 1.2 eV off. The work and the dipole are unchecked. About a fifth of the library was added after this comparison: most of its magnets, ordered alloys and semimetals, every crystal of over 24 atoms, and those with Pr, Nd or a noble gas.", "properties": {"valence offset": {"bar": "missed, with a mean error in a change of 0.92 eV, against a bar of 0.35 and 1.76 for predicting no change", "least_change_taken_as_resolved": "0.95 eV"}, "conduction offset": {"bar": "missed, with a mean error in a change of 0.70 eV, against a bar of 0.35 and 1.42 for predicting no change", "least_change_taken_as_resolved": "0.95 eV"}}}, "known_limit": "Our DFT code often warns that a k-mesh, which is shifted off Γ, lacks the crystal's symmetry. For 107 bulk crystals with that warning, the HSE06 gaps were within 0.1 eV of VASP's. Its effect on the slabs is untested.", "warnings": ["Under this face, ScAlN₂'s ordered cell has planes with unlike shares of Sc and Al, where a random alloy's are alike. So its bare levels and the values belong to this ordering and ending, and needn't be the alloy's.", "ScAlN₂ is a small ordered cell, which stands for a crystal whose mixed atoms are usually disordered. Its gap and band edges may differ from a random one's by a few tenths of an eV.", "Nothing tests how far the two crystals would react in time, or whether this interface could be grown. Other faces, endings or oxygen contents can give very different values."], "substrate": {"formula": "InP", "space_group": "F-43m", "lattice_lengths_A": [5.886, 5.886, 5.886], "face": "(110)", "cells_in_the_ending": 1, "outer_planes_before_relaxing": "InP, InP at 2.1 Å", "on_the_relaxed_bare_face": "each element's outermost atom lies at a depth of 0.0 Å for P and 0.7 Å for In", "hse06_gap_eV": 1.38, "r2scan_rvv10_gap_without_spin_orbit_coupling_eV": 1.06, "spin_orbit_coupling_included": true, "bare_ionisation_energy_eV": 5.62, "bare_electron_affinity_eV": 4.23}, "film": {"formula": "ScAlN2", "space_group": "Pmc2_1", "lattice_lengths_A": [3.322, 5.916, 4.934], "face": "(010)", "cells_in_the_ending": 1, "outer_planes_before_relaxing": "ScN, AlN at 1.0 Å, AlN at 2.8 Å", "on_the_relaxed_bare_face": "each element's outermost atom lies at a depth of 0.0 Å for Sc, 0.0 Å for N and 0.9 Å for Al", "note": "The lattice lengths are the unstrained crystal's, and the bare levels the strained film's.", "hse06_gap_eV": 4.21, "r2scan_rvv10_gap_without_spin_orbit_coupling_eV": 3.37, "spin_orbit_coupling_included": false, "bare_ionisation_energy_eV": 4.63, "bare_electron_affinity_eV": 0.42}, "fit": "3 cells of ScAlN₂(010) on 2 of InP(110), with [10-1] along [001], in 49.0 Å² and 140 atoms; the film is strained by +2.3% and −2.6% in the plane and +0.3% along its normal", "values": {"valence_offset_eV": -1.69, "conduction_offset_eV": 1.13, "work_of_separation_J_per_m2": 1.24, "shortest_distance_across_A": 1.76, "interface_dipole_eV": -2.68, "alignment": "straddling (type I), with the lower conduction edge in InP and the higher valence edge in InP"}, "standard_errors": {}, "definitions": {"valence_offset_eV": "The film's valence edge less the substrate's.", "conduction_offset_eV": "The film's conduction edge less the substrate's.", "work_of_separation_J_per_m2": "The energy to part the interface into two relaxed slabs, with the film still strained.", "shortest_distance_across_A": "The shortest distance between an atom of the substrate and one of the film.", "interface_dipole_eV": "How far joining raises the film's levels against the substrate's, from where a common vacuum level puts them."}, "search": ["the learned potential PET-MAD, with D3's dispersion, relaxed 32 placings, and has a work of separation of 1.27 J/m² for this one", "InP ends, before relaxing and in one cell of its face, in InP, InP at 2.1 Å", "ScAlN₂ ends, before relaxing and in one cell of its face, in ScN, AlN at 1.0 Å, AlN at 2.8 Å", "ScAlN₂'s indices are on its ordered cell's axes, and its (010) is the (10-10) face of its parent wurtzite"], "other_endings": [], "bonding": "shortest distance across 1.76 Å (N–P, the film's atom first); contacts within 1.17 times their covalent radii and 0.7 Å of both atoms' shortest: N–P 2.0 per nm² at 1.76 Å, N–In 2.0 per nm² at 2.37 Å, Sc–P 2.0 per nm² at 2.55 Å", "structure": {"cell_A": [[0.0, 5.886, 0.0], [-8.324, 0.0, 0.0], [0.0, 0.0, 60.48]], "symbols": "In P In P In P In P In P In P In P In P In P In P In P In P In P In P In P In P In P In P In P In P In P In P Sc N Al N N Al N Sc Sc N Al N N Al N Sc Sc N Al N N Al N Sc Sc N Al N N Al N Sc Sc N Al N N Al N Sc Sc N Al N N Al N Sc Sc N Al N N Al N Sc Sc N Al N N Al N Sc Sc N Al N N Al N Sc Sc N Al N N Al N Sc Sc N Al N N Al N Sc Sc N Al N N Al N Sc", "substrate_atoms": 44, "positions_from_the_learned_potential_A": [[-4.16, 5.47, 8.42], [-2.08, 4.23, 7.76], [-2.08, 2.93, 9.98], [-4.16, 1.47, 10.08], [-4.16, 5.87, 12.17], [-2.08, 4.38, 12.11], [-2.08, 2.94, 14.22], [-4.16, 1.47, 14.22], [-4.16, 0.0, 16.3], [-2.08, 4.41, 16.3], [-2.08, 2.94, 18.38], [-4.16, 1.47, 18.38], [-4.16, 0.0, 20.46], [-2.08, 4.41, 20.46], [-2.08, 2.94, 22.54], [-4.16, 1.47, 22.54], [-4.16, 5.86, 24.57], [-2.06, 4.41, 24.63], [-2.03, 2.86, 26.66], [-4.14, 1.35, 26.71], [-4.55, 5.1, 28.11], [-2.15, 4.36, 28.71], [-0.0, 5.47, 8.42], [-6.24, 4.23, 7.76], [-6.24, 2.93, 9.98], [-8.32, 1.47, 10.08], [-8.32, 5.87, 12.17], [-6.24, 4.38, 12.11], [-6.24, 2.94, 14.22], [0.0, 1.47, 14.22], [0.0, 0.0, 16.3], [-6.24, 4.41, 16.3], [-6.24, 2.94, 18.38], [0.0, 1.47, 18.38], [0.0, 0.0, 20.46], [-6.24, 4.41, 20.46], [-6.24, 2.94, 22.54], [0.0, 1.47, 22.54], [-8.3, 0.06, 24.7], [-6.27, 4.42, 24.57], [-6.02, 3.09, 26.73], [-8.16, 1.58, 26.86], [-0.45, 0.31, 29.03], [-6.62, 4.87, 29.73], [-1.15, 0.74, 52.72], [-7.9, 2.97, 52.7], [-1.17, 3.65, 51.86], [-2.28, 2.08, 51.73], [-0.9, 4.04, 50.03], [-8.14, 5.58, 49.92], [-1.01, 0.94, 49.03], [-8.07, 2.73, 48.98], [-1.13, 0.76, 46.89], [-7.94, 2.91, 46.84], [-1.2, 3.61, 45.92], [-2.29, 2.07, 45.81], [-0.9, 4.03, 44.13], [-8.13, 5.57, 44.02], [-1.0, 0.95, 43.1], [-8.07, 2.73, 43.05], [-1.13, 0.76, 40.96], [-7.94, 2.91, 40.91], [-1.2, 3.61, 39.99], [-2.29, 2.07, 39.88], [-0.9, 4.03, 38.2], [-8.13, 5.57, 38.09], [-1.0, 0.95, 37.17], [-8.07, 2.73, 37.12], [-1.14, 0.75, 35.06], [-7.95, 2.93, 34.98], [-1.2, 3.59, 34.06], [-2.26, 2.03, 33.93], [-0.9, 4.07, 32.26], [-8.18, 5.66, 32.22], [-0.89, 1.04, 31.17], [-8.06, 2.83, 31.15], [-3.93, 2.7, 52.72], [-2.35, 4.93, 52.7], [-3.95, 5.61, 51.86], [-5.06, 4.04, 51.73], [-3.68, 0.11, 50.03], [-2.59, 1.65, 49.92], [-3.78, 2.91, 49.03], [-2.52, 4.69, 48.98], [-3.91, 2.73, 46.89], [-2.39, 4.87, 46.84], [-3.97, 5.57, 45.92], [-5.06, 4.03, 45.81], [-3.67, 0.11, 44.13], [-2.58, 1.65, 44.02], [-3.78, 2.91, 43.1], [-2.52, 4.69, 43.05], [-3.91, 2.73, 40.96], [-2.39, 4.87, 40.91], [-3.97, 5.57, 39.99], [-5.06, 4.03, 39.88], [-3.67, 0.11, 38.2], [-2.58, 1.65, 38.09], [-3.78, 2.91, 37.17], [-2.52, 4.69, 37.12], [-3.88, 2.72, 35.04], [-2.39, 4.84, 34.97], [-3.97, 5.58, 34.07], [-5.07, 4.04, 34.03], [-3.67, 0.03, 32.23], [-2.56, 1.57, 32.14], [-3.87, 2.77, 31.41], [-2.65, 4.43, 31.22], [-6.7, 4.66, 52.72], [-5.13, 1.0, 52.7], [-6.72, 1.69, 51.86], [-7.83, 0.12, 51.73], [-6.45, 2.08, 50.03], [-5.36, 3.61, 49.92], [-6.56, 4.87, 49.03], [-5.29, 0.77, 48.98], [-6.68, 4.69, 46.89], [-5.17, 0.95, 46.84], [-6.75, 1.65, 45.92], [-7.84, 0.11, 45.81], [-6.45, 2.07, 44.13], [-5.36, 3.61, 44.02], [-6.55, 4.87, 43.1], [-5.29, 0.76, 43.05], [-6.68, 4.69, 40.96], [-5.17, 0.95, 40.91], [-6.75, 1.65, 39.99], [-7.84, 0.11, 39.88], [-6.45, 2.07, 38.2], [-5.36, 3.61, 38.09], [-6.55, 4.87, 37.17], [-5.29, 0.76, 37.12], [-6.7, 4.7, 35.06], [-5.16, 0.96, 34.96], [-6.76, 1.68, 34.08], [-7.85, 0.14, 33.99], [-6.51, 2.12, 32.27], [-5.35, 3.62, 32.27], [-6.52, 4.98, 31.46], [-5.17, 0.98, 31.22]], "relaxed_positions_A": [[-4.16, 5.47, 8.42], [-2.08, 4.23, 7.76], [-2.08, 2.93, 9.98], [-4.16, 1.47, 10.08], [-4.16, 5.87, 12.17], [-2.08, 4.38, 12.11], [-2.08, 2.94, 14.22], [-4.16, 1.47, 14.22], [-4.16, 0.0, 16.3], [-2.08, 4.41, 16.3], [-2.08, 2.94, 18.38], [-4.16, 1.47, 18.38], [-4.16, 0.0, 20.46], [-2.08, 4.41, 20.46], [-2.08, 2.94, 22.54], [-4.16, 1.47, 22.54], [-4.17, 5.88, 24.6], [-2.07, 4.42, 24.64], [-2.04, 2.84, 26.65], [-4.15, 1.37, 26.74], [-4.57, 5.11, 28.14], [-2.15, 4.34, 28.73], [-0.0, 5.47, 8.42], [-6.24, 4.23, 7.76], [-6.24, 2.93, 9.98], [-8.32, 1.47, 10.08], [-8.32, 5.87, 12.17], [-6.24, 4.38, 12.11], [-6.24, 2.94, 14.22], [0.0, 1.47, 14.22], [0.0, 0.0, 16.3], [-6.24, 4.41, 16.3], [-6.24, 2.94, 18.38], [0.0, 1.47, 18.38], [0.0, 0.0, 20.46], [-6.24, 4.41, 20.46], [-6.24, 2.94, 22.54], [0.0, 1.47, 22.54], [-8.31, 0.05, 24.7], [-6.26, 4.42, 24.56], [-6.03, 3.11, 26.74], [-8.17, 1.58, 26.87], [-0.4, 0.25, 29.02], [-6.58, 4.77, 29.81], [-1.16, 0.74, 52.75], [-7.91, 2.96, 52.72], [-1.18, 3.65, 51.89], [-2.3, 2.08, 51.75], [-0.91, 4.04, 50.05], [-8.15, 5.57, 49.94], [-1.02, 0.94, 49.05], [-8.08, 2.73, 49.0], [-1.14, 0.76, 46.91], [-7.95, 2.91, 46.86], [-1.21, 3.61, 45.94], [-2.3, 2.07, 45.83], [-0.91, 4.03, 44.15], [-8.14, 5.57, 44.04], [-1.01, 0.95, 43.12], [-8.08, 2.72, 43.07], [-1.14, 0.76, 40.98], [-7.95, 2.91, 40.93], [-1.21, 3.61, 40.01], [-2.3, 2.07, 39.9], [-0.91, 4.03, 38.22], [-8.14, 5.57, 38.11], [-1.01, 0.95, 37.19], [-8.08, 2.72, 37.14], [-1.16, 0.74, 35.07], [-7.95, 2.93, 35.01], [-1.2, 3.59, 34.06], [-2.27, 2.03, 33.95], [-0.91, 4.05, 32.27], [-8.19, 5.65, 32.24], [-0.9, 1.03, 31.2], [-8.08, 2.81, 31.14], [-3.94, 2.7, 52.75], [-2.36, 4.93, 52.72], [-3.96, 5.61, 51.89], [-5.07, 4.04, 51.75], [-3.69, 0.11, 50.05], [-2.6, 1.65, 49.94], [-3.79, 2.91, 49.05], [-2.53, 4.69, 49.0], [-3.92, 2.72, 46.91], [-2.4, 4.87, 46.86], [-3.98, 5.57, 45.94], [-5.07, 4.03, 45.83], [-3.68, 0.11, 44.15], [-2.59, 1.65, 44.04], [-3.79, 2.91, 43.12], [-2.53, 4.69, 43.07], [-3.92, 2.72, 40.98], [-2.4, 4.87, 40.93], [-3.98, 5.57, 40.01], [-5.07, 4.03, 39.9], [-3.68, 0.11, 38.22], [-2.59, 1.65, 38.11], [-3.79, 2.91, 37.19], [-2.53, 4.69, 37.14], [-3.89, 2.71, 35.04], [-2.4, 4.84, 35.0], [-3.98, 5.57, 34.08], [-5.08, 4.04, 34.06], [-3.68, 0.04, 32.25], [-2.55, 1.56, 32.15], [-3.87, 2.78, 31.46], [-2.66, 4.43, 31.23], [-6.71, 4.66, 52.75], [-5.14, 1.0, 52.72], [-6.73, 1.69, 51.89], [-7.84, 0.11, 51.75], [-6.46, 2.07, 50.05], [-5.37, 3.61, 49.94], [-6.57, 4.87, 49.05], [-5.3, 0.77, 49.0], [-6.69, 4.69, 46.91], [-5.18, 0.95, 46.86], [-6.76, 1.65, 45.94], [-7.85, 0.11, 45.83], [-6.46, 2.07, 44.15], [-5.37, 3.61, 44.04], [-6.56, 4.87, 43.12], [-5.3, 0.76, 43.07], [-6.69, 4.69, 40.98], [-5.18, 0.95, 40.93], [-6.76, 1.65, 40.01], [-7.85, 0.11, 39.9], [-6.46, 2.07, 38.22], [-5.37, 3.61, 38.11], [-6.56, 4.87, 37.19], [-5.3, 0.76, 37.14], [-6.71, 4.7, 35.07], [-5.17, 0.96, 34.99], [-6.77, 1.68, 34.08], [-7.86, 0.14, 34.01], [-6.52, 2.13, 32.28], [-5.37, 3.62, 32.29], [-6.51, 5.02, 31.54], [-5.18, 0.97, 31.21]], "largest_force_eV_per_A": 0.068}, "run_times": ["structure search with the learned potential PET-MAD and D3 (140 atoms): 296 s on 16 vCPUs (AMD EPYC).", "r²SCAN+rVV10 potentials and edges of a bulk crystal in our DFT code, 2 runs (2 to 8 atoms): 4 to 13 s each on 16 vCPUs (AMD EPYC, Intel Xeon).", "HSE06 band edges of a bulk crystal in our DFT code, 2 runs (2 to 8 atoms): 5 to 19 s each on 16 vCPUs (AMD EPYC, Intel Xeon).", "r²SCAN+rVV10 relaxation of a slab in our DFT code, 3 runs (44 to 140 atoms): 38 to 586 s each on 16 vCPUs (AMD EPYC, Intel Xeon).", "r²SCAN+rVV10 single point of a slab in our DFT code, 3 runs (44 to 140 atoms): 22 to 404 s each on 16 vCPUs (AMD EPYC)."]}